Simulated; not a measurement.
{"material": "Fm-3m PbS(100) on F-43m GaAs(110)", "family": "junctions of semiconductors and insulators", "design": {"substrate": "GaAs", "film": "PbS", "fit": 1}, "method": "One abrupt interface between two stoichiometric slabs in vacuum, at 0 K, with the film strained to the substrate. Indices are on the axes of each space group's standard setting. Each crystal was relaxed beforehand in r²SCAN+rVV10 in VASP. The learned potential PET-MAD ranked its faces and endings, and with D3 chose the arrangement, and but for magnetic metals and some other magnets set the film's thinning and inner displacements and each slab's far face, which DFT holds as they are. r²SCAN+rVV10 in our DFT code (PAW, 480 eV, dipole correction) relaxed up to 6 Å on each side of the interface, and the same atoms of each slab alone, for up to three pairs of endings. The values are those of the pair with the highest work of separation less the cost of its two cuts, which is the potential's less what the bare slabs gain in DFT. Band edges are those of the unstrained bulk crystals in HSE06, plus any spin–orbit shift, lined up by the atoms' potentials in each slab's middle, and followed to the interface along any field there. The spin–orbit shifts of PbS are HSE06's own, on that build. They're how far the whole zone's edges move, against the mean potential, when the coupling is turned on. The spin–orbit shifts of GaAs are from r²SCAN in VASP.", "check_against_measurements": {"summary": "The valence offsets were compared with published measurements on 103 pairs, whatever face was measured, and the conduction offsets on 40, many of them derived from measured gaps. They were 0.91 and 0.93 eV off (root mean square). Half of the valence offsets were within 0.38 eV, but 19 missed by over 1 eV, and the worst by 3.9 eV. Sorted afterwards, those with a face that is said to be made neutral by a partly filled plane, or with a warning of a field, did no better than predicting no change, and those with a gap of over 6 eV were about 1.2 eV off. The work and the dipole are unchecked. About a fifth of the library was added after this comparison: most of its magnets, ordered alloys and semimetals, every crystal of over 24 atoms, and those with Pr, Nd or a noble gas.", "properties": {"valence offset": {"bar": "missed, with a mean error in a change of 0.92 eV, against a bar of 0.35 and 1.76 for predicting no change", "least_change_taken_as_resolved": "0.95 eV"}, "conduction offset": {"bar": "missed, with a mean error in a change of 0.70 eV, against a bar of 0.35 and 1.42 for predicting no change", "least_change_taken_as_resolved": "0.95 eV"}}}, "known_limit": "Our DFT code often warns that a k-mesh, which is shifted off Γ, lacks the crystal's symmetry. For 107 bulk crystals with that warning, the HSE06 gaps were within 0.1 eV of VASP's. Its effect on the slabs is untested.", "warnings": ["Nothing tests how far the two crystals would react in time, or whether this interface could be grown. Other faces, endings or oxygen contents can give very different values."], "caution": "Some of these results are doubtful; see the notes after them.", "substrate": {"formula": "GaAs", "space_group": "F-43m", "lattice_lengths_A": [5.65, 5.65, 5.65], "face": "(110)", "cells_in_the_ending": 1, "outer_planes_before_relaxing": "GaAs, GaAs at 2.0 Å", "on_the_relaxed_bare_face": "each element's outermost atom lies at a depth of 0.0 Å for As and 0.7 Å for Ga", "hse06_gap_eV": 1.31, "r2scan_rvv10_gap_without_spin_orbit_coupling_eV": 1.02, "spin_orbit_coupling_included": true, "bare_ionisation_energy_eV": 5.17, "bare_electron_affinity_eV": 3.87}, "film": {"formula": "PbS", "space_group": "Fm-3m", "lattice_lengths_A": [5.944, 5.944, 5.944], "face": "(100)", "cells_in_the_ending": 1, "outer_planes_before_relaxing": "PbS, PbS at 3.0 Å", "on_the_relaxed_bare_face": "each element's outermost atom lies at a depth of 0.0 Å for Pb and 0.1 Å for S", "note": "The lattice lengths are the unstrained crystal's, and the bare levels the strained film's.", "hse06_gap_eV": 0.3, "r2scan_rvv10_gap_without_spin_orbit_coupling_eV": 0.59, "spin_orbit_coupling_included": true, "bare_ionisation_energy_eV": 4.27, "bare_electron_affinity_eV": 3.97}, "fit": "4 cells of PbS(100) on 3 of GaAs(110), with [001] along [001], in 67.7 Å² and 136 atoms; the film is strained by +0.8% and −5.0% in the plane and +0.8% along its normal", "values": {"valence_offset_eV": 0.03, "conduction_offset_eV": -0.97, "work_of_separation_J_per_m2": 0.39, "shortest_distance_across_A": 2.39, "interface_dipole_eV": -0.87, "alignment": "between types I and II, as the two valence edges are nearly level"}, "standard_errors": {}, "definitions": {"valence_offset_eV": "The film's valence edge less the substrate's.", "conduction_offset_eV": "The film's conduction edge less the substrate's.", "work_of_separation_J_per_m2": "The energy to part the interface into two relaxed slabs, with the film still strained.", "shortest_distance_across_A": "The shortest distance between an atom of the substrate and one of the film.", "interface_dipole_eV": "How far joining raises the film's levels against the substrate's, from where a common vacuum level puts them."}, "search": ["the learned potential PET-MAD, with D3's dispersion, relaxed 32 placings, and has a work of separation of 0.35 J/m² for this one", "GaAs ends, before relaxing and in one cell of its face, in GaAs, GaAs at 2.0 Å", "PbS ends, before relaxing and in one cell of its face, in PbS, PbS at 3.0 Å"], "other_endings": [], "bonding": "shortest distance across 2.39 Å (S–Ga, the film's atom first); contacts within 1.17 times their covalent radii and 0.7 Å of both atoms' shortest: S–Ga 1.5 per nm² at 2.39 Å", "structure": {"cell_A": [[0.0, 5.65, 0.0], [-11.985, 0.0, 0.0], [0.0, 0.0, 60.48]], "symbols": "Ga As Ga As Ga As Ga As Ga As Ga As Ga As Ga As Ga As Ga As Ga As Ga As Ga As Ga As Ga As Ga As Ga As Ga As Ga As Ga As Ga As Ga As Ga As Ga As Ga As Ga As Ga As Ga As Ga As Ga As Ga As Ga As Ga As Ga As Ga As Ga As Pb S Pb S Pb S Pb S Pb S Pb S Pb S Pb S Pb S Pb S Pb S Pb S Pb S Pb S Pb S Pb S Pb S Pb S Pb S Pb S Pb S Pb S Pb S Pb S Pb S Pb S Pb S Pb S Pb S Pb S Pb S Pb S", "substrate_atoms": 72, "positions_from_the_learned_potential_A": [[-6.0, 2.42, 7.75], [-8.0, 1.23, 7.08], [-7.99, 0.01, 9.23], [-6.0, 4.25, 9.33], [-5.99, 2.81, 11.33], [-7.99, 1.39, 11.3], [-7.99, 0.0, 13.31], [-5.99, 4.24, 13.31], [-5.99, 2.82, 15.31], [-7.99, 1.41, 15.31], [-7.99, 0.0, 17.31], [-5.99, 4.24, 17.31], [-5.99, 2.82, 19.31], [-7.99, 1.41, 19.31], [-7.99, 0.0, 21.3], [-5.99, 4.24, 21.3], [-5.99, 2.82, 23.3], [-7.99, 1.41, 23.3], [-7.99, 5.63, 25.27], [-5.99, 4.22, 25.31], [-5.96, 2.81, 27.31], [-7.98, 1.4, 27.29], [-7.98, 5.28, 28.92], [-5.96, 4.07, 29.4], [-2.0, 2.42, 7.75], [-4.0, 1.23, 7.08], [-4.0, 0.01, 9.23], [-2.0, 4.25, 9.33], [-2.0, 2.81, 11.33], [-4.0, 1.39, 11.3], [-3.99, 0.0, 13.31], [-2.0, 4.24, 13.31], [-2.0, 2.82, 15.31], [-3.99, 1.41, 15.31], [-3.99, 0.0, 17.31], [-2.0, 4.24, 17.31], [-2.0, 2.82, 19.31], [-3.99, 1.41, 19.31], [-3.99, 0.0, 21.3], [-2.0, 4.24, 21.3], [-2.0, 2.82, 23.3], [-3.99, 1.41, 23.3], [-3.99, 0.02, 25.32], [-2.0, 4.24, 25.28], [-2.04, 2.91, 27.34], [-3.98, 1.42, 27.34], [-4.01, 5.55, 29.26], [-2.01, 4.1, 29.48], [-9.99, 2.42, 7.75], [-0.01, 1.23, 7.08], [-0.0, 0.01, 9.23], [-9.99, 4.25, 9.33], [-9.99, 2.81, 11.33], [-0.0, 1.39, 11.3], [-11.98, 0.0, 13.31], [-9.99, 4.24, 13.31], [-9.99, 2.82, 15.31], [0.0, 1.41, 15.31], [0.0, 0.0, 17.31], [-9.99, 4.24, 17.31], [-9.99, 2.82, 19.31], [-11.98, 1.41, 19.31], [-11.98, 0.0, 21.3], [-9.99, 4.24, 21.3], [-9.99, 2.82, 23.3], [0.0, 1.41, 23.3], [-0.0, 5.64, 25.28], [-9.99, 4.22, 25.31], [-9.98, 2.81, 27.33], [-0.03, 1.46, 27.26], [-0.05, 5.3, 28.82], [-10.02, 4.1, 29.44], [-10.65, 0.5, 53.4], [-10.63, 3.33, 53.31], [-10.63, 3.33, 50.52], [-10.63, 0.51, 50.59], [-10.64, 0.51, 47.41], [-10.64, 3.33, 47.41], [-10.64, 3.33, 44.42], [-10.64, 0.51, 44.42], [-10.64, 0.51, 41.42], [-10.64, 3.33, 41.42], [-10.64, 3.33, 38.43], [-10.64, 0.51, 38.43], [-10.63, 0.52, 35.35], [-10.62, 3.35, 35.43], [-10.72, 3.36, 32.44], [-10.54, 0.54, 32.53], [-4.66, 0.5, 53.4], [-4.63, 3.33, 53.31], [-4.64, 3.33, 50.52], [-4.64, 0.51, 50.59], [-4.65, 0.51, 47.41], [-4.65, 3.33, 47.41], [-4.65, 3.33, 44.42], [-4.65, 0.51, 44.42], [-4.65, 0.51, 41.42], [-4.65, 3.33, 41.42], [-4.65, 3.33, 38.43], [-4.65, 0.51, 38.43], [-4.63, 0.51, 35.5], [-4.65, 3.33, 35.4], [-4.82, 3.4, 32.16], [-4.35, 0.71, 31.5], [-1.66, 3.33, 53.4], [-1.64, 0.51, 53.31], [-1.64, 0.51, 50.52], [-1.64, 3.33, 50.59], [-1.65, 3.33, 47.41], [-1.65, 0.51, 47.41], [-1.65, 0.51, 44.42], [-1.65, 3.33, 44.42], [-1.65, 3.33, 41.42], [-1.65, 0.51, 41.42], [-1.65, 0.51, 38.43], [-1.65, 3.33, 38.43], [-1.65, 3.34, 35.39], [-1.7, 0.51, 35.25], [-1.63, 0.56, 32.33], [-1.59, 3.35, 32.71], [-7.65, 3.33, 53.4], [-7.63, 0.51, 53.31], [-7.64, 0.51, 50.52], [-7.63, 3.33, 50.59], [-7.64, 3.33, 47.41], [-7.64, 0.51, 47.41], [-7.64, 0.51, 44.42], [-7.64, 3.33, 44.42], [-7.64, 3.33, 41.42], [-7.64, 0.51, 41.42], [-7.64, 0.51, 38.43], [-7.64, 3.33, 38.43], [-7.63, 3.33, 35.37], [-7.6, 0.5, 35.15], [-7.81, 0.52, 32.29], [-7.61, 3.3, 32.62]], "relaxed_positions_A": [[-6.0, 2.42, 7.75], [-8.0, 1.23, 7.08], [-7.99, 0.01, 9.23], [-6.0, 4.25, 9.33], [-5.99, 2.81, 11.33], [-7.99, 1.39, 11.3], [-7.99, 0.0, 13.31], [-5.99, 4.24, 13.31], [-5.99, 2.82, 15.31], [-7.99, 1.41, 15.31], [-7.99, 0.0, 17.31], [-5.99, 4.24, 17.31], [-5.99, 2.82, 19.31], [-7.99, 1.41, 19.31], [-7.99, 0.0, 21.3], [-5.99, 4.24, 21.3], [-5.99, 2.82, 23.3], [-7.99, 1.41, 23.3], [-7.99, 5.62, 25.27], [-5.99, 4.23, 25.3], [-5.96, 2.82, 27.31], [-7.97, 1.4, 27.28], [-7.98, 5.26, 28.9], [-5.96, 4.07, 29.4], [-2.0, 2.42, 7.75], [-4.0, 1.23, 7.08], [-4.0, 0.01, 9.23], [-2.0, 4.25, 9.33], [-2.0, 2.81, 11.33], [-4.0, 1.39, 11.3], [-3.99, 0.0, 13.31], [-2.0, 4.24, 13.31], [-2.0, 2.82, 15.31], [-3.99, 1.41, 15.31], [-3.99, 0.0, 17.31], [-2.0, 4.24, 17.31], [-2.0, 2.82, 19.31], [-3.99, 1.41, 19.31], [-3.99, 0.0, 21.3], [-2.0, 4.24, 21.3], [-2.0, 2.82, 23.3], [-3.99, 1.41, 23.3], [-3.99, 0.02, 25.32], [-2.0, 4.24, 25.29], [-2.04, 2.91, 27.34], [-3.98, 1.42, 27.34], [-4.02, 5.55, 29.28], [-2.03, 4.09, 29.47], [-9.99, 2.42, 7.75], [-0.01, 1.23, 7.08], [-0.0, 0.01, 9.23], [-9.99, 4.25, 9.33], [-9.99, 2.81, 11.33], [-0.0, 1.39, 11.3], [-11.98, 0.0, 13.31], [-9.99, 4.24, 13.31], [-9.99, 2.82, 15.31], [0.0, 1.41, 15.31], [0.0, 0.0, 17.31], [-9.99, 4.24, 17.31], [-9.99, 2.82, 19.31], [-11.98, 1.41, 19.31], [-11.98, 0.0, 21.3], [-9.99, 4.24, 21.3], [-9.99, 2.82, 23.3], [0.0, 1.41, 23.3], [-0.0, 5.64, 25.29], [-9.99, 4.22, 25.31], [-9.98, 2.8, 27.33], [-0.04, 1.46, 27.27], [-0.05, 5.28, 28.84], [-10.02, 4.08, 29.44], [-10.63, 0.51, 53.38], [-10.61, 3.34, 53.28], [-10.61, 3.34, 50.49], [-10.61, 0.51, 50.56], [-10.62, 0.51, 47.39], [-10.62, 3.34, 47.39], [-10.62, 3.34, 44.4], [-10.62, 0.51, 44.4], [-10.62, 0.51, 41.4], [-10.62, 3.34, 41.4], [-10.62, 3.34, 38.4], [-10.62, 0.51, 38.4], [-10.64, 0.52, 35.36], [-10.6, 3.35, 35.41], [-10.71, 3.36, 32.47], [-10.54, 0.54, 32.48], [-4.64, 0.51, 53.38], [-4.61, 3.34, 53.28], [-4.62, 3.34, 50.49], [-4.62, 0.51, 50.56], [-4.63, 0.51, 47.39], [-4.63, 3.34, 47.39], [-4.63, 3.34, 44.4], [-4.63, 0.51, 44.4], [-4.63, 0.51, 41.4], [-4.63, 3.34, 41.4], [-4.63, 3.34, 38.4], [-4.63, 0.51, 38.4], [-4.61, 0.52, 35.5], [-4.63, 3.34, 35.35], [-4.8, 3.41, 32.2], [-4.36, 0.69, 31.52], [-1.64, 3.33, 53.38], [-1.62, 0.51, 53.28], [-1.62, 0.51, 50.49], [-1.62, 3.34, 50.56], [-1.63, 3.34, 47.39], [-1.63, 0.51, 47.39], [-1.63, 0.51, 44.4], [-1.63, 3.34, 44.4], [-1.63, 3.34, 41.4], [-1.63, 0.51, 41.4], [-1.63, 0.51, 38.4], [-1.63, 3.34, 38.4], [-1.64, 3.35, 35.38], [-1.7, 0.52, 35.23], [-1.61, 0.57, 32.34], [-1.58, 3.36, 32.68], [-7.63, 3.33, 53.38], [-7.61, 0.51, 53.28], [-7.62, 0.51, 50.49], [-7.61, 3.34, 50.56], [-7.62, 3.34, 47.39], [-7.62, 0.51, 47.39], [-7.62, 0.51, 44.4], [-7.62, 3.34, 44.4], [-7.62, 3.34, 41.4], [-7.62, 0.51, 41.4], [-7.62, 0.51, 38.4], [-7.62, 3.34, 38.4], [-7.62, 3.33, 35.36], [-7.62, 0.5, 35.16], [-7.81, 0.53, 32.34], [-7.6, 3.31, 32.6]], "largest_force_eV_per_A": 0.072}, "notes_on_the_results": {"warnings": ["Spin–orbit coupling may close or invert PbS's gap, so its edges may be out by a few tenths of an eV.", "The comparison with measurements had no search of the whole zone, and took every spin–orbit shift from r²SCAN, so it doesn't test how the edges of PbS are found here."]}, "run_times": ["structure search with the learned potential PET-MAD and D3 (136 atoms): 165 s on 16 vCPUs (AMD EPYC).", "r²SCAN+rVV10 potentials and edges of a bulk crystal in our DFT code, 2 runs (2 atoms): 5 to 9 s each on 16 vCPUs (AMD EPYC, Intel Xeon).", "HSE06 band edges of a bulk crystal in our DFT code, 2 runs (2 atoms): 8 to 11 s each on 16 vCPUs (AMD EPYC, Intel Xeon).", "r²SCAN+rVV10 relaxation of a slab in our DFT code, 3 runs (64 to 136 atoms): 40 to 261 s each on 16 vCPUs (AMD EPYC).", "r²SCAN+rVV10 single point of a slab in our DFT code, 3 runs (64 to 136 atoms): 31 to 211 s each on 16 vCPUs (AMD EPYC).", "HSE06 band edges of GaAs, at listed points and over the zone, in our DFT code (2 atoms): 12 s on 16 vCPUs (AMD EPYC).", "HSE06 band edges of PbS, at listed points and over the zone, in our DFT code (2 atoms): 9 s on 16 vCPUs (AMD EPYC).", "HSE06 band edges of PbS over the zone, without and with spin–orbit coupling, each started from r²SCAN, in our DFT code (2 atoms): 54 s on 16 vCPUs (Intel Xeon)."]}